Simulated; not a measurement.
{"formula": "LaRh6Sn4", "space_group": "P-6m2", "property": "Bader charges", "method": {"name": "r²SCAN, with Bader's analysis of the density", "program": "our DFT code", "known_error": "In our tests on over 100 crystals, our DFT code's and VASP's mean charges of an element differed by 0.01 e in the median, and by about 0.3 e at most, in perchlorates, where our DFT code's match a calculation with all the electrons."}, "notes": ["Sites are numbered by element in the order of the structure's list, and are given only where an element's atoms differ by 0.05 e or more.", "A Bader charge is not an oxidation state: in a salt it's usually smaller, and in an alloy it also counts how the atoms share the space.", "Our own script averages the atoms' charges, and gives any maximum of the density on a bond between two like atoms of a non-metal or metalloid to those atoms.", "Electrons between the atoms, as in an electride, count as an atom's unless the density has a maximum there.", "The values leave out spin–orbit coupling."], "values": {"mean_charges_e": {"La": 1.59, "Rh": -0.6, "Sn": 0.5}, "charges_of_unlike_sites_e": {"Rh1": -0.56, "Rh2": -0.64, "Sn1": 0.76, "Sn2": 0.41}, "mean_basin_volumes_Å3": {"La": 21.6, "Rh": 18.8, "Sn": 17.1}}, "structure": {"cell": {"a": 7.574, "c": 4.085}, "sites": [["La", "1a", 0, 0, 0], ["Rh", "3j", 0.5333, 0.4667, 0], ["Rh", "3k", 0.2026, 0.7974, 0.5], ["Sn", "1c", "1/3", "2/3", 0], ["Sn", "3k", 0.8024, 0.1976, 0.5]], "relaxed_in": "r²SCAN", "starting_structure": "a guess, made by putting other elements into another crystal's structure, and relaxing or resizing it with learned potentials"}, "ground_state": {"method": "r²SCAN", "program": "our DFT code", "energy_above_hull_meV_per_atom": 14, "magnetic_order": "none"}, "run_times": {"this_property": ["Our DFT code, r²SCAN single point with Bader charges (11 atoms, 588 k-points): 49 s on 4 vCPUs (AMD EPYC)."]}}